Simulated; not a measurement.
{"formula": "TaMn4Pt15", "space_group": "P4/mmm", "property": "magnetic ground state among collinear orders", "method": {"name": "r²SCAN", "program": "dft", "known_error": "On metals of V to Ni other than oxides and halides in our tests, it told rightly whether a magnet has a net moment or is an antiferromagnet in 82 of 96, made strong magnets' net moments 14% too large on average, and gave moments to 13 of 22 that have no magnetic order. Its competing phases and elements may have used any of our builds. Put on one zero, their energies agreed within 0.13 meV per atom in nine of ten, but about one magnetic run in fifty ended in another state."}, "notes": ["The moments are spins alone, and a site's is that within a sphere whose radius is about 0.4 of its atom's shortest bond.", "A label such as Mn1 counts that element's sites, in the structure's order.", "The values with spin–orbit coupling rest on a further run, with no atom moved and the spins started along c. All the others leave it out.", "The polarisation is averaged over about 0.1 eV.", "Moments that are too large can reverse the polarisation's sign, as they do in iron.", "In our tests r²SCAN made most magnetic metals' net moments too large, a few by over half. A weak moment can be several times too large, and even a large one may not be real."], "caution": "Some of these results are doubtful; see the notes after them.", "structure": {"cell": {"a": 3.927, "c": 19.586}, "sites": [["Ta", "1a", 0, 0, 0], ["Mn", "2g", 0, 0, 0.2042], ["Mn", "2g", 0, 0, 0.4008], ["Pt", "1c", 0.5, 0.5, 0], ["Pt", "2e", 0, 0.5, 0.5], ["Pt", "2h", 0.5, 0.5, 0.2007], ["Pt", "2h", 0.5, 0.5, 0.4007], ["Pt", "4i", 0, 0.5, 0.0994], ["Pt", "4i", 0, 0.5, 0.3014]], "relaxed_in": "r²SCAN", "starting_structure": "a guess, made by putting other elements into another crystal's structure, and relaxing or resizing it with learned potentials"}, "values": {"magnetic_order": "ferromagnetic", "kind_of_order_is_decided_in_this_method": false, "net_moment_μB_per_formula_unit": 18.91, "magnetisation_T": 0.73, "site_moments_μB": {"Mn1": 4.14, "Mn2": 4.06, "Pt1": 0.06, "Pt2": 0.23, "Pt3": 0.17, "Pt4": 0.24, "Pt5": 0.1, "Pt6": 0.22}, "spin_polarisation_at_fermi_level_percent": 18, "with_spin_orbit": {"sizes_of_spin_moments_μB": {"Mn": 4.09, "Pt": {"from": 0.05, "to": 0.2}}, "net_spin_moment_μB_per_formula_unit": 18.55}, "without_it_on_the_same_k_points": {"sizes_of_spin_moments_μB": {"Mn": 4.11, "Pt": {"from": 0.05, "to": 0.22}}, "net_spin_moment_μB_per_formula_unit": 18.79}, "list_of_orders": [{"order": "spins opposed in none of the Mn1–Mn2 pairs at 3.85 Å, none of the Mn2–Mn2 pairs at 3.89 Å and all of the Mn1–Mn1 pairs at 8.00 Å", "energy_meV_per_magnetic_atom": -0.3}, {"order": "parallel spins", "energy_meV_per_magnetic_atom": 0}, {"order": "spins opposed in half of the Mn1–Mn2 pairs at 3.85 Å, none of the Mn2–Mn2 pairs at 3.89 Å and all of the Mn1–Mn1 pairs at 8.00 Å", "energy_meV_per_magnetic_atom": 14.0}, {"order": "spins opposed in all of the Mn1–Mn2 pairs at 3.85 Å, none of the Mn2–Mn2 pairs at 3.89 Å and none of the Mn1–Mn1 pairs at 8.00 Å", "energy_meV_per_magnetic_atom": 28}]}, "ground_state": {"method": "r²SCAN", "program": "dft", "energy_above_hull_meV_per_atom": 8}, "notes_on_the_results": {"notes": ["By their coarse meshes of k-points, the list's energies can be several meV off.", "The magnetic order is undecided, since the lowest states are too close to rank with confidence. One of them has opposed spins and no net moment, and the values are for another.", "This is the lowest state found from 27 collinear starts. The list's distances and energies, per Mn, are from rougher runs with fewer k-points, on the structure relaxed from parallel spins. With the full k-points, and relaxed only where that promised a gain, the best other state lies 2.3 meV per Mn higher. The list leaves out further states, from +26 up."]}}